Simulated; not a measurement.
{"property": "energy of slip along a plane", "host": "BAs", "host_structure": "zinc-blende", "slip": "slip by 1/6[1 1 -2] on (1 1 1), in the glide set", "condition": "−3% of normal strain", "series": ["The slip by 1/6[1 1 -2] on (1 1 1), in the glide set in zinc-blende BAs, by normal strain"], "definition": "It's the generalised stacking-fault energy: the excess over the perfect crystal, for each unit of area, as the crystal above a plane slips on that below. Its highest value is the unstable fault energy, and isn't a dislocation's Peierls barrier. On the straight path the atoms and the cell relax only along the normal. No atom relaxes along the vector, and the plane keeps its smallest cell, so a lower route may exist. The strain lies along the normal, with the plane's lattice held. Every functional's energy is at r²SCAN's constant normal stress, and counts the work done against that, which is most of the strain's effect, so their agreement on it says little.", "method": "r²SCAN, with plane waves and PAW, in a leaning periodic cell of 16 atoms with no vacuum, and one slip plane in its 21 Å. The learned potential PET-MAD mapped 77 shifts, up to 0.7 Å to either side of the straight path, in the unstrained neutral crystal. It found no route over 4% lower, and r²SCAN's top fell by under 2% when it was shaken and freed sideways. The plane waves faded out smoothly about a cutoff of 390 eV, with Gaussian smearing of 0.05 eV, and energies are taken to zero width. It was relaxed on 8×8×1 k-points, and its energy is on 14×14×1. The DFT code's search for lower electronic states ran on each final structure, and included magnetic ones. HSE06, PBEsol and LDA repeated the highest points and the end as single points on r²SCAN's structures, at 300, 300 and 300 eV. The structures were scaled by 0.997 for PBEsol and 0.989 for LDA, which brings the pure host to that functional's own volume. HSE06 took the coarser mesh, and its energies add r²SCAN's change from that to the finer one. There is no spin–orbit coupling, and no vibration or temperature. Neighbours are listed out to 2.53 Å, or to 1.22 times the nearest one's distance if that is more.", "known_errors": "The energy of slip hasn't been checked against measurements. Cells half as long again moved six curves' tops by 0.3% on average. A search on a wider grid, with about four times the points, found no lower unbroken path for any of 20 curves drawn at random. The effect of strain or of carriers hasn't been checked against measurements.", "geometry_r2SCAN": {"vector_in_the_printed_cells_ang": [1.692, 0.977, 0.0], "its_length_ang": 1.953, "gap_between_the_atomic_planes_ang": 0.653}, "straight_path": {"highest_energy_mJ_per_m2": {"r2SCAN": 2696, "HSE06": 2826, "PBEsol": 2597, "LDA": 2668}, "agreement": "The methods agree on the sign. They span 229, or 8% of their mean size.", "its_share_of_the_vector": 0.5, "steepest_slope_r2SCAN_GPa": 46.29, "curve_r2SCAN": {"share_of_the_vector": [0.1, 0.2, 0.3, 0.4, 0.5, 0.6, 0.7, 0.8, 0.9, 1.0], "energy_mJ_per_m2": [403, 1258, 2038, 2527, 2696, 2536, 2076, 1339, 512, 120], "restoring_stress_GPa": [36.86, 45.59, 33.6, 16.89, 0.18, -15.98, -31.89, -43.9, -35.89, 0.0], "expansion_along_the_normal_ang": [0.02, 0.07, 0.12, 0.16, 0.18, 0.18, 0.15, 0.11, 0.08, 0.06], "gap_on_the_mesh_eV": [0.87, 0.0, 0.0, 0.0, 0.0, 0.0, 0.0, 0.0, 0.68, 1.47], "shortest_distance_across_the_plane_ang": ["As–B 1.99", "As–B 1.94", "As–B 1.92", "As–B 1.92", "As–B 1.92", "As–B 1.92", "As–B 1.93", "As–B 1.95", "As–B 1.99", "As–B 2.06"]}, "at_the_highest_point_r2SCAN": {"on_the_coarser_mesh_mJ_per_m2": 2705, "nearest_inequivalent_atoms": [{"element": "As", "height_ang": -3.11, "neighbours_ang": "1 B at 2.026, 3 B at 2.060", "bader_charge_e": -0.2}, {"element": "B", "height_ang": -2.45, "neighbours_ang": "1 As at 2.005, 3 As at 2.060", "bader_charge_e": 0.26}, {"element": "As", "height_ang": -0.45, "neighbours_ang": "2 B at 1.916, 1 B at 2.005", "bader_charge_e": -0.44}, {"element": "B", "height_ang": 0.45, "neighbours_ang": "2 As at 1.916, 1 As at 1.982", "bader_charge_e": 0.36}, {"element": "As", "height_ang": 2.43, "neighbours_ang": "1 B at 1.982, 3 B at 2.061", "bader_charge_e": -0.21}, {"element": "B", "height_ang": 3.09, "neighbours_ang": "1 As at 2.025, 3 As at 2.061", "bader_charge_e": 0.23}], "cell_ang": [[3.383, 0.0, 0.0], [1.692, 2.93, 0.0], [-0.846, -0.488, 21.62]], "atoms_ang": ["B 1.692 0.977 0.303", "As 1.692 0.977 2.329", "B 3.383 1.953 2.982", "As 3.383 1.953 5.008", "B 0.000 0.000 5.662", "As 0.000 0.000 7.688", "B 1.692 0.977 8.341", "As 1.692 0.977 10.346", "B 4.229 2.442 11.246", "As 4.229 2.442 13.228", "B 0.846 0.488 13.885", "As 0.846 0.488 15.910", "B 2.537 1.465 16.563", "As 2.537 1.465 18.590", "B 4.229 2.442 19.243", "As 4.229 2.442 21.269"]}}, "energy_at_the_straight_path's_end_mJ_per_m2": {"r2SCAN": 120, "HSE06": 109, "PBEsol": 87.4, "LDA": 88.6}, "perfect_crystal_r2SCAN": {"space_group": "F-43m (216)", "unstrained_cell_to_which_the_indices_refer": {"a_ang": 4.785, "b_ang": 4.785, "c_ang": 4.785, "alpha": 90.0, "beta": 90.0, "gamma": 90.0}, "bulk_modulus_at_fixed_shape_and_sites_GPa": 141, "unstrained_gap_eV": 1.38, "stress_xx_yy_zz_GPa_tension_positive": [-1.3, -1.3, -11.4], "atoms": [{"element": "B", "neighbours_ang": "1 As at 2.026, 3 As at 2.060", "bader_charge_e": 0.22}, {"element": "As", "neighbours_ang": "1 B at 2.026, 3 B at 2.060", "bader_charge_e": -0.22}]}, "run_times": ["r²SCAN relaxation of the perfect crystal, in the DFT code (2 atoms): 7 s on 8 vCPUs (AMD EPYC).", "a search of paths of slip on the learned potential PET-MAD (10 atoms): 24 s on 16 vCPUs (AMD EPYC).", "r²SCAN single points of the perfect crystal, in the DFT code (16 atoms): 62 s on 8 vCPUs (Intel Xeon).", "r²SCAN relaxations and single points along a slip, in the DFT code, 2 runs (16 atoms): 60 to 283 s each on 16 vCPUs (AMD EPYC).", "HSE06 single points on r²SCAN's structures, in the DFT code (16 atoms): 253 s on 16 vCPUs (Intel Xeon).", "PBEsol search for the perfect crystal's volume, in the DFT code (2 atoms): 7 s on 8 vCPUs (AMD EPYC).", "PBEsol single points on r²SCAN's structures, in the DFT code (16 atoms): 24 s on 16 vCPUs (AMD EPYC).", "LDA search for the perfect crystal's volume, in the DFT code (2 atoms): 5 s on 8 vCPUs (Intel Xeon).", "LDA single points on r²SCAN's structures, in the DFT code (16 atoms): 24 s on 16 vCPUs (AMD EPYC)."]}